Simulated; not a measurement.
{"formula": "Ba5GaSi2", "space_group": "I4/mcm", "property": "plasma frequency and Fermi velocity", "method": {"name": "r²SCAN", "program": "The DFT code and BoltzTraP2 26.3.1", "known_error": "In our tests on 28 metals, its plasma frequencies missed the measured ones by 13% in the median and were mostly too high, most of all in the magnets Fe and FeSn, at 1.7 and 2.6 times the measured."}, "notes": ["BoltzTraP2 interpolated the bands from 100 irreducible k-points. The sums over the Fermi surface are at 300 K, without spin–orbit coupling. The plasma frequency is Drude's, unscreened. All electrons are taken to have one mean free path λ, which isn't calculated. Correlations that make electrons heavier are left out.", "These are the figures of the magnetic order that is given, and can change much with that order.", "The remaining notes are on the crystal's structure and ground state.", "r²SCAN can give a metal moments that are too large, or that the real one lacks, and can choose the wrong order."], "caution": "The crystal's structure or ground state is in some doubt; see the notes after the results.", "structure": {"cell": {"a": 8.562, "c": 17.149}, "sites": [["Ba", "4c", 0, 0, 0], ["Ba", "16l", 0.1787, 0.6787, 0.1376], ["Ga", "4a", 0, 0, 0.25], ["Si", "8h", 0.399, 0.899, 0]], "relaxed_in": "r²SCAN", "starting_structure": "a guess, made by putting other elements into a known structure and scaling its cell"}, "values": {"plasma_frequency_eV": 1.46, "rms_fermi_velocity_1e5_m_per_s": 2.51, "resistivity_times_mean_free_path_1e-16_ohm_m2": 67.0, "lowest_plasma_frequency_eV": 1.02, "highest_plasma_frequency_eV": 1.64, "resistivity_times_mean_free_path_along_best_axis_1e-16_ohm_m2": 56.6, "resistivity_times_mean_free_path_along_worst_axis_1e-16_ohm_m2": 106, "spin_polarisation_of_current_percent": 0}, "ground_state": {"method": "r²SCAN", "program": "dft", "energy_above_hull_meV_per_atom": 37, "magnetic_order": "ferromagnetic", "kind_of_order_is_decided_in_this_method": false}, "notes_on_the_results": {"notes": ["The plasma frequency is 1.64 eV in the ab plane and 1.02 along c, with a root mean square of 1.46.", "The resistivity times λ is 56.6 × 10⁻¹⁶ Ω m² in the ab plane and 106 along c, with a harmonic mean of 67.0.", "The mean plasma frequency is 1.03 eV for the majority spin and 1.03 eV for the minority spin, which add in squares. In these sums the two spins have 0.09 and 0.42 states per eV and atom, with root-mean-square velocities of 4.33 and 1.94 × 10⁵ m/s. With one relaxation time, the current's spin polarisation is 0%.", "The remaining notes are on the crystal's structure and ground state.", "The magnetic order is undecided, since the lowest states are too close to rank with confidence."]}, "run_times": {"this_property": ["r²SCAN single point with band energies, 5 runs (16 atoms, 128 k-points, spin-polarised): from 24 s (bands at 20 k-points) to 1.7 min (bands at 320 k-points) on 16 vCPUs (AMD EPYC), summing to 5.1 min.", "BoltzTraP2, band interpolation and Boltzmann transport, 3 runs (16 atoms): from 3 s (16 bands, 100 irreducible k-points) to 4 s (16 bands, 46 irreducible k-points) on 4 vCPUs (AMD EPYC), summing to 11 s.", "Together these used 82 vCPU-minutes."]}}